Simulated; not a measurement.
{"reaction": "Cu(hfac) + SiH2Cl2 → Cu(SiH2Cl)(hfac)Cl", "what": "Oxidative addition in the gas: the metal inserts into the Si–Cl bond of SiH2Cl2.", "abbreviations": {"hfac": "hexafluoroacetylacetonate, C5HO2F6"}, "about": "One reaction of two uncharged molecules in the gas. The first is a precursor for atomic layer or chemical vapour deposition, a fragment of one or the product of its earlier exchanges, and the other a co-reactant, etchant, by-product or radical that it may meet. Such reactions run where doses overlap, and are only analogues of those on a surface. The reaction was listed by rule, so the same pair may react faster in another way, and its molecules may never have been made. Each is taken as a monomer, though some, such as BH3 and many of Al's, dimerise. Formulas show which atoms are joined, and no multiple bonds.", "method": {"program": "PySCF 2.15.1, in Gaussian basis sets with density fitting. Elements beyond Kr have scalar-relativistic core potentials, and lighter ones no relativity.", "search": "The learned potential OrbMol-v2 searched each molecule's shapes, conformers and spins. It sought the path from random guesses with the bonds half made, and by drawing the free molecules together, and followed each saddle down on both sides. Isomers of one complex are taken to interconvert freely.", "structures": "The lowest few forms of each molecule and the lowest path's saddles were relaxed in ωB97X-D3(BJ), in def2-TZVP with def2-SVP on C and H. So were that path's intermediates, and the reactants' complex and the deepest one where the potential binds them by over 34 kJ/mol, in one whole spin. That functional also gave the harmonic vibrations (by finite differences), the dipoles, the Mayer bond orders and the Hirshfeld charges, whose free atoms are spherical, spin-restricted Hartree–Fock ones.", "energies": "Single points on those structures in def2-TZVPD, with no counterpoise correction. ωB97M-V is the main method, and each molecule has the spin that is lowest in it. Open shells are unrestricted, and so is a singlet saddle, pair's complex or molecule with a partly filled d shell, where ωB97X-D3(BJ) finds that lower. Those states were tested for stability only in that functional, from which the others start. The d⁰ molecules of Cr, Ru and Os were tested too, unless a doubt says otherwise, but are taken as open shells only where all four functionals prefer that by 8 kJ/mol or more, since exact exchange favours it. Other singlet molecules are restricted and untested. r²SCAN has no exact exchange, and usually puts barriers too low. Spin–orbit coupling is left out, but for the levels of free O, OH and halogen atoms, which are from separate first-order PBE0 runs in our DFT code.", "thermal_terms": "Ideal gases at 1 bar, of rigid rotors with unscaled harmonic vibrations, each in one conformer. The entropy of modes under about 100 cm⁻¹ is damped by Grimme's formula. All the methods share these terms.", "rates": "Transition-state theory from the free reactants over each saddle, with Eckart's tunnelling. That is in series with their meeting, as hard spheres 5 Å across, and with the products' parting, by detailed balance with such a meeting (or for a single product, with its falling apart at kT/h). They're forward rates, in the limit of high pressure, with any complex in a steady state. An error of 10 kJ/mol changes one eightfold at 300 °C. The shared entropies' error can be tenfold too, and isn't in the spread."}, "known_errors": ["Against measurements on small molecules, ωB97M-V missed three of our five marks. Its reaction enthalpies are off by 7 kJ/mol on average (8%) in 27 cases with no transition metal, which passed, and by 20 (24%) in 14 with one, which missed. Its 16 rates of abstraction are off threefold on average, which passed. Its 12 other rates are off twentyfold, and their changes between like cases by 106%, which missed. The worst are its only two of transition metals: Ti(NMe2)4 with NH3 is ten million times too slow, for no known reason, and Fe(CO)4 with H2, which changes spin, 20,000 times too fast. Its 20 activation energies are off by 7 kJ/mol (42%), which missed. In that order CCSD(T), which lacks that Ti case, is off by 6%, 16%, elevenfold, eightfold and 21%. Four more cases have no calculated rate. Nearly all the rates are of silanes and germanes, and none is of Mo, W, Ru, Rh or Ir, nor of an exchange between centres, a silylation, an addition to an oxo or a transfer of O.", "In 47 random cases with a rate, most of them small, a separate search from other random starts gave one over ten times higher in 1 (2%), by 300,000 times, and over ten times lower in 2.", "DFT refines only the potential's lowest saddle for a stage, unless that fails. "], "caution": "Some of these results are doubtful; see the notes after them.", "molecules": {"Cu(hfac)": {"spin": "singlet", "charges_e": ["Cu +0.47"], "dipole_D": 3.05, "symmetry_number": 2}, "SiH2Cl2": {"spin": "singlet", "reacting_bonds": ["Si–Cl 2.04 Å, order 1.18"], "charges_e": ["Si +0.35"], "dipole_D": 1.23, "symmetry_number": 2}, "Cu(SiH2Cl)(hfac)Cl": {"spin": "triplet", "reacting_bonds": ["Cu–Si 2.74 Å, order 0.30", "Cu–Cl 2.12 Å, order 1.06"], "charges_e": ["Cu +0.59"], "dipole_D": 1.87, "symmetry_number": 1}}, "the_parted_bond_in_the_product": "Si–Cl 3.45 Å, order 0.06", "reaction_enthalpy_at_298_K_kJ_mol": {"ωB97M-V": 182.1, "PW6B95-D3(BJ)": 157.0, "PBE0-D3(BJ)": 141.4, "r²SCAN-D4": 96.5, "range": "85.6 kJ/mol, 59% of their mean size", "signs": "agree"}, "of_which_zero_point_kJ_mol": -3.2, "reaction_entropy_at_298_K_J_mol_K": -141.9, "ωB97M-V_reaction_free_energy_at_1_bar_kJ_mol": {"100 °C": 236.7, "200 °C": 253.1, "300 °C": 269.6, "400 °C": 286.1}, "paths": [{"whole_spin": "singlet", "tries": 288, "path": "None was found, which doesn't show that the reaction is slow.", "lowest_complexes_found": [{"what": "an intermediate with both the old and the new bonds", "enthalpy_over_the_free_reactants_at_298_K_kJ_mol": {"ωB97M-V": -67.6, "PW6B95-D3(BJ)": -69.9, "PBE0-D3(BJ)": -71.6, "r²SCAN-D4": -84.5, "range": "16.9 kJ/mol, 23% of their mean size", "signs": "agree"}, "entropy_at_298_K_J_mol_K": -160.4, "parting": ["Si–Cl 2.10 Å, order 0.94"], "forming": ["Cu–Si 3.08 Å, order 0.06", "Cu–Cl 2.24 Å, order 0.49"], "charge_on_the_first_reactants_atoms_e": -0.12}]}, {"whole_spin": "triplet", "tries": 336, "path": "The lowest found. A lower one may exist.", "stages": [{"imaginary_mode_cm-1": "45i", "enthalpy_over_the_free_reactants_at_298_K_kJ_mol": {"ωB97M-V": 195.2, "PW6B95-D3(BJ)": 171.9, "PBE0-D3(BJ)": 157.6, "r²SCAN-D4": 117.9, "range": "77.3 kJ/mol, 48% of their mean size", "signs": "agree"}, "of_which_zero_point_kJ_mol": -3.4, "entropy_at_298_K_J_mol_K": -149.5, "parting": ["Si–Cl 3.31 Å, order 0.07"], "forming": ["Cu–Si 2.84 Å, order 0.18", "Cu–Cl 2.13 Å, order 1.00"], "other_bonds_between_the_two": ["Cu–Cl 2.89 Å, order 0.14"], "charge_on_the_first_reactants_atoms_e": 0.28, "spin_on_them": 0.97, "structure_Å": "Cu 0.00 0.00 0.00; O -1.80 0.68 0.01; C -2.76 0.11 0.59; C -2.74 -1.07 1.34; H -3.66 -1.44 1.79; C -1.55 -1.77 1.54; O -0.40 -1.49 1.10; C -1.56 -3.06 2.40; F -1.13 -4.09 1.66; F -0.74 -2.92 3.45; F -2.79 -3.36 2.85; C -4.11 0.86 0.40; F -4.01 2.10 0.90; F -4.40 0.94 -0.90; F -5.12 0.24 1.02; Cl 1.14 1.60 -0.83; Si 0.50 -1.16 -2.55; H 1.20 -0.35 -3.57; H -0.21 -2.34 -3.13; Cl 1.86 -1.88 -1.16"}]}], "rates": {"whole_spin": "triplet", "caution": "The singlet path has no rate, and may lie lower, so the real rate may be far higher than the one given.", "°C": [100, 200, 300, 400], "log10_rate_constant_cm3_per_molecule_and_s": {"ωB97M-V": [-41.7, -35.9, -32.1, -29.4], "PW6B95-D3(BJ)": [-38.4, -33.3, -29.9, -27.6], "PBE0-D3(BJ)": [-36.4, -31.7, -28.6, -26.4], "r²SCAN-D4": [-30.9, -27.3, -25.0, -23.4], "range": [10.8, 8.6, 7.1, 6.0]}, "ωB97M-V_log10_chance_per_collision": [-32.1, -26.3, -22.6, -19.9], "ωB97M-V_limited_at_300_°C_by": "a saddle", "ωB97M-V_tunnelling_factor_at_the_highest_saddle": [1.0, 1.0, 1.0, 1.0]}, "doubts": ["A single product has to lose its energy in collisions, so at a reactor's low pressure the rate can be far lower, or the product may fall apart in another way.", "The singlet path has no rate, and may lie lower, so the real rate may be far higher than the one given.", "Some of these results are doubtful; see the notes after them."], "notes_on_the_results": {"caution": ["No singlet minimum was found for Cu(SiH2Cl)(hfac)Cl. In ωB97X-D3(BJ) every such start rearranged, the best to a form at least 249 kJ/mol lower, in which a new Cl–Si bond has formed. So the values below are for a high-lying triplet, and not for what the pair would really form."], "doubts": ["In ωB97X-D3(BJ) Cu(SiH2Cl)(hfac)Cl has a singlet form at least 249 kJ/mol lower, in which a new Cl–Si bond has formed, so it may not last.", "The rate is the triplet path's, which the reactants in their lowest spins can reach only by a change of spin. That crossing wasn't calculated, and can make it far slower."]}, "run_times": ["search over shapes, conformers and spins, with the learned potential OrbMol-v2, 3 runs (5 to 20 atoms): 13 to 158 s each on 4 vCPUs (AMD EPYC, Intel Xeon).", "ωB97X-D3(BJ) relaxations and vibrations, and single points in four functionals, in PySCF (15 atoms): 1,725 s on 16 vCPUs (AMD EPYC).", "ωB97X-D3(BJ) relaxations and vibrations, and single points in four functionals, in PySCF (5 atoms): 66 s on 4 vCPUs (AMD EPYC).", "ωB97X-D3(BJ) relaxations and vibrations, and single points in four functionals, in PySCF (20 atoms): 10,814 s on 32 vCPUs (Intel Xeon).", "search for a reaction's path, with the learned potential OrbMol-v2, 4 runs (20 atoms): 586 to 1,755 s each on 16 vCPUs (AMD EPYC, Intel Xeon).", "ωB97X-D3(BJ) relaxation of a complex, its vibrations, and single points in four functionals, in PySCF (20 atoms): 4,472 s on 32 vCPUs (Intel Xeon).", "ωB97X-D3(BJ) saddle search and vibrations, and single points in four functionals, in PySCF (20 atoms): 6,870 s on 32 vCPUs (AMD EPYC)."]}